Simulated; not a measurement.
{"property": "local vibrational modes of a defect", "host": "wurtzite AlN", "formula": "AlN", "defect": "O on a site of N paired with a vacancy of N", "symbol": "O_N–v_N", "charge": "-2", "space_group_of_the_host": "P6_3mc", "series": ["Local modes of O on a site of N paired with another defect, in wurtzite AlN", "Local modes of O_N–v_N in wurtzite AlN, by charge", "Local modes of O_N–v_N(-2) across hosts"], "method": "Every value is calculated by DFT, and not measured, in the plane-wave PAW program VASP 6.6.1, and is in the meta-GGA r²SCAN unless it's under another method's name. The cell has 72 sites, on the lattice of r²SCAN in our DFT code, with one mean-value k-point, a cutoff of 500 eV and the PAW files Al, N_GW_new and O_GW_new. Its charge has a uniform background, and its forces no correction for that. Each run began with a rough one in PBEsol, from neutral atoms, whose mismatch in charge can set off a BRMIX warning there. The form and spin that it starts from were the lowest at this charge in HSE06, in a search of many sites, shapes and spins in our DFT code, on an earlier build, in which this charge is stable for some Fermi levels. That leaves out states whose carrier spreads into the host's bands. Such a search misses a lower form in about 4% of cases. r²SCAN relaxed that start, and moved the light atom (O#1) by ±0.02 Å along three axes. The other force constants began as the perfect supercell's in r²SCAN, with guessed springs for new bonds. Those that a local mode needs were then calculated, by further moves along it, until at least 95% of it lay along calculated moves. That analysis is by our own code. To compare methods, the screened hybrid HSE06 and the GGAs PBEsol and RPBE were each set to relax the defect in that cell, and to move one light atom there along its stiffest axis. All keep that one lattice. Each method's own would change its values. There is no dispersion term, spin–orbit coupling, temperature or zero-point expansion of the lattice.", "lab_check": "For modes of heavier atoms, r²SCAN passed a check against 45 measured lines in semiconductors, with none in an oxide. It found no mode for one. Its harmonic values of the rest were 2.0% off on average and 9% at worst, and its changes between defects in one host were 8% off, with the right sign in 269 of the 270 that were over 3%. HSE06 was about 2% off, and PBEsol and RPBE 3 to 4% too low. Over both H and heavier atoms, 45 isotope shifts were 4.6% off. Most of the measured lines were read in abstracts, reviews and tables, and no mode in a gap of the host's bands was among them.", "known_error": "In 95 defects in oxides, nitrides and other crystals with wide gaps, a cell of about twice this size changed local modes by 0.5% on average and 2.6% at most, but for one that relaxed otherwise. A 2×2×2 k-mesh changed those of about 120 defects by 0.2% on average and 3% at most. Harder PAW files at 950 eV changed 115 defects' modes by 0.5% on average and 7% at most. Moving every atom changed three defects' by at most 0.2%. A mode near a band's edge can count as local in one cell and not in another, and one can be missed if it's weakly localised, above all in a gap, or if it lies mostly on a displaced neighbour. Under 1,000 cm⁻¹ HSE06's values, which come from its forces, are now and then rough. ", "definitions": "A local mode here lies outside the perfect crystal's phonon bands (over 1% above their top, or in a gap and 2.5% clear of them), and has at least 30% of its kinetic energy on the light atoms and their neighbours. The defect's other atoms may have modes of their own, which are given apart, and only where they were calculated and lie over 2% above the bands. The point group is that of the atoms within about 3 Å of the defect, to 0.05 Å. Modes that it makes degenerate are given as one, at their mean, since the cell's shape and its k-points can split them, and can lower the point group too. Wavenumbers are harmonic unless they're called anharmonic, and are for each element's commonest isotope. Whether a mode shows in infrared absorption or Raman scattering isn't calculated. A light atom's force constants and own wavenumbers are with every other atom held, along its three principal axes, and aren't lines of a spectrum. Its quartiles are those of the wavenumbers among which its kinetic energy along that axis is shared once all atoms move. Inside the host's bands these are rough, since they rest mostly on the perfect crystal's force constants, and are no sharp lines. A small v is a vacancy.", "structure_in_r²SCAN": {"shape": "One O lies 0.33 Å from a 4-fold site of N, with 3 Al at 1.81 to 1.91 Å. A 4-fold site of N is empty, 3.39 Å from the O. Of the host's other atoms, these have drawn together: Al–Al from 3.11 to 2.56 Å, Al–Al from 3.07 to 2.55 Å and Al–Al from 3.11 to 2.54 Å.", "point_group": "Cs", "atoms_Å": {"O#1": "0.000 0.000 0.000", "Al#2": "-0.094 -1.776 0.313", "Al#3": "1.490 0.981 0.304", "Al#4": "-1.656 0.959 0.017"}, "largest_force_left_eV/Å": 0.01}, "electrons_in_r²SCAN": {"net_spin_μB": 0, "least_gap_within_one_spin_at_the_k_point_eV": 1.25, "energies_of_other_net_spins_above_it_unrelaxed_eV": {"2 μB": 0.73}}, "top_of_the_host's_phonon_bands_in_r²SCAN": "898 cm⁻¹, from the force constants of a perfect cell of 160 sites. Those lack the long-range field of the longest longitudinal optical waves, which may lie higher, or in a gap. Without that field a gap among the optical bands can also close, and a mode in it then isn't listed.", "local_modes": "In r²SCAN none was found about O#1, whose motion is shared among the host's own modes, or only weakly localised.", "light_atoms_in_r²SCAN": [{"atom": "O#1", "neighbours_Å": {"Al#2": 1.806, "Al#3": 1.81, "Al#4": 1.913}, "principal_axes": [{"axis": "-0.49 -0.87 0.00", "force_constant_eV/Å²": 23.2, "own_wavenumber_cm⁻¹": 628, "quartiles_cm⁻¹": [440, 690, 710]}, {"axis": "-0.86 0.48 -0.14", "force_constant_eV/Å²": 15.3, "own_wavenumber_cm⁻¹": 510, "quartiles_cm⁻¹": [390, 540, 570]}, {"axis": "-0.13 0.07 0.99", "force_constant_eV/Å²": 6.0, "own_wavenumber_cm⁻¹": 319, "quartiles_cm⁻¹": [220, 270, 330]}]}], "own_wavenumber_of_O#1_along_its_stiffest_axis": {"by_method_cm⁻¹": {"r²SCAN": 628, "HSE06": 626, "PBEsol": 609, "RPBE": 611}, "methods'_range_as_%_of_their_mean": 3.1}, "bonds_by_method_Å": {"mean from O#1 to Al#2 and Al#3": {"r²SCAN": 1.808, "HSE06": 1.808, "PBEsol": 1.815, "RPBE": 1.818}}, "host_crystal": {"primitive_cell_Å": ["3.1071 0.0000 0.0000", "-1.5536 2.6908 0.0000", "0.0000 0.0000 4.9789"], "supercell_matrices": {"72 sites": [[-3, -1, -1], [3, 1, -1], [0, -3, 1]]}}, "run_times": ["r²SCAN relaxation, force constants and local modes, in VASP, in the small cell (71 atoms): 1,001 s on 16 vCPUs (AMD EPYC).", "HSE06 relaxation and displacements, in VASP, in the small cell (71 atoms): 436 s on 16 vCPUs (AMD EPYC).", "PBEsol relaxation and displacements, in VASP, in the small cell (71 atoms): 113 s on 16 vCPUs (AMD EPYC).", "RPBE relaxation and displacements, in VASP, in the small cell (71 atoms): 239 s on 16 vCPUs (Intel Xeon).", "r²SCAN single point at another spin, in VASP, in the small cell (71 atoms): 67 s on 16 vCPUs (Intel Xeon)."]}